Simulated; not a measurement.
{"formula": "Mn4Al13Si4", "space_group": "F-43m", "property": "surface energy and work function", "of": {"face": "(1 1 1)", "terminations": ["half a plane of Mn, with 3 Al at 0.20 Å beneath it as cut", "half a plane of Mn, with Al at 0.19 Å beneath it as cut"]}, "method": {"name": "r²SCAN on a slab", "program": "dft"}, "notes": ["The cut leaves half of one plane on each side, and a face that ends in a whole plane can have very different values.", "The cut breaks 19.9 Al–Si (2.40 to 2.75 Å), 12.0 Al–Al (2.82 to 2.84 Å), 12.0 Mn–Al (2.41 to 2.74 Å), 3.0 Mn–Mn (2.83 Å) and 3.0 Mn–Si (2.34 Å) bonds per nm², for the two new faces together.", "The slab's two sides differ, so its energy and stress are their means, and any pair of numbers is in the order of the terminations.", "The slab is bare and stoichiometric. A learned potential (PET-OMat) chose its cut and starting positions, from which r²SCAN relaxed it, with its middle held.", "The remaining notes are on the crystal's structure and ground state.", "r²SCAN can give a metal moments that are too large, or that the real one lacks, and can choose the wrong order."], "caution": "Some of these results are doubtful; see the notes after them.", "values": {"mean_surface_energy_J_per_m2": null, "work_function_eV": null}, "structure": {"cell": {"a": 10.761}, "sites": [["Mn", "16e", 0.343, 0.343, 0.343], ["Al", "4a", 0, 0, 0], ["Al", "24f", 0.3058, 0, 0], ["Al", "24g", 0.5605, 0.25, 0.25], ["Si", "16e", 0.1289, 0.1289, 0.1289]], "relaxed_in": "r²SCAN", "starting_structure": "a guess, made by putting other elements into another crystal's structure, and relaxing or resizing it with learned potentials", "slab": {"atoms": 84, "thickness_A": 12.4, "surface_cell": {"a": 7.62, "b": 13.17, "gamma": 89.8}}}, "ground_state": {"method": "r²SCAN", "program": "dft", "energy_above_hull_meV_per_atom": 48, "magnetic_order": "ferrimagnetic", "kind_of_order_is_decided_in_this_method": false}, "notes_on_the_results": {"notes": ["The slab, or the cell that it's set against, may not have kept the crystal's state of spins and orbitals. So its figures are unreliable, and none is given as a value.", "The remaining notes are on the crystal's structure and ground state.", "The magnetic order is undecided, since the lowest states are too close to rank with confidence.", "In its magnetic order, a distortion strains the crystal by up to 0.3% and shifts atoms by up to 0.03 Å, which is averaged out in the structure that is given."], "on_the_method": {"known_error": "None applies, since it gives no value."}}, "run_times": {"this_property": ["The learned potential PET-OMat, first guess at the structure, which DFT may not use (21 atoms): 9 s on 4 vCPUs (Intel Xeon).", "The learned potential PET-OMat, screening and relaxations of candidate slabs, 4 runs: from 48 s (at most 96 atoms, 1 face) to 3.0 min (at most 96 atoms, 4 faces) on 16 vCPUs (AMD EPYC), summing to 7.8 min.", "r²SCAN relaxation in a fixed cell, 6 runs (spin-polarised, cell with vacuum): from 87 s (42 atoms, 25 k-points, 5 steps) to 7.5 min (84 atoms, 15 k-points, 6 steps) on 16 vCPUs (AMD EPYC), summing to 26 min.", "r²SCAN single point, 11 runs (spin-polarised): from 2.1 min (42 atoms, 64 k-points, cell with vacuum) to 10 min (84 atoms, 40 k-points, cell with vacuum) on 16 vCPUs (AMD EPYC), summing to 52 min.", "Together these used 23 vCPU-hours.", "These runs were for 6 cuts of its faces together."]}}